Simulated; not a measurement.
{"subject": "Diffusion of the Si vacancy along the coincidence interface of C54 TiSi2(001) with bcc Ta(110)", "series": ["Vacancies, alone or with a guest, diffusing along the coincidence interface of C54 TiSi2(001) with bcc Ta(110), in which the moving element changes", "Diffusion of the Si vacancy along interfaces of TiSi2 (C54), in which the liner or cap changes"], "method": "Plane-wave PAW r²SCAN, at a cutoff of 360 eV, with no spin–orbit coupling, zero-point energy, tunnelling or entropy. The periodic cell has 168 sites and one defect, 8.2 Å from its images. Its size is fixed, as are the atoms at its second interface, 13.0 Å away through the TiSi2 and 9.3 Å on the other side. The perfect crystal's cell has 96 sites, and meshes that are about as dense. A learned potential proposed the defect's forms and the hops between them, some of several atoms at once, from 4.5 Å into the TiSi2, where heights are negative, to 1.0 Å beyond the interface. An optimiser of ours then relaxed on r²SCAN's forces the forms that might be lowest, and the forms and saddles of the lowest routes, aiming at 0.03 eV/Å, on 3 k-points and with a Gaussian smearing of 0.25 eV. Those runs had no spin. Each relaxed hop was traced from end to end, in steps that move no atom by more than about 1 Å, so a short one may have no points but its ends and its top. No frequencies were calculated. Each energy is a single point on 22 k-points, with a search for lower electronic states, extrapolated from a smearing of 0.15 eV. There the program solves a few k-points and interpolates to the rest, and the search's trials take a coarser mesh. The other methods are such single points on r²SCAN's deciding structures, on 22 k-points, scaled to their own volume of TiSi2: PBEsol (330 eV, lengths × 0.996) and RPBE (330 eV, lengths × 1.0114). Lengths, charges and moments are r²SCAN's. A route is a chain of hops that carries the defect on without end, at least partly along the named direction, and its migration barrier is its highest point over that defect's lowest form. Either element could hop into the vacancy, making antisites near it (up to three in the search's starts), so the defect is any such group that lacks one Si atom, and it travels whole. Routes that need a second vacancy are left out. The clean interface has the crystal's composition, and a strongly bound defect may mean that a real one doesn't. Each migration barrier counts from the lowest state in its own cell, so where the interface binds the mover it can have a higher one than the crystal and still carry more.", "known_errors": "In random cases without a gap, a second search, twice as hard and on another potential, changed the easiest direction's value by 0.03 eV on average (2% of the mean value), and by over 0.1 eV in 4 of 32, and the other direction's by 0.02 eV on average (1% of the mean value), and by over 0.1 eV in 3 of 32. In tests, mostly of metals' grain boundaries, a new search in a cell of about twice the area changed the easiest direction's value by 0.15 eV on average (8% of the mean value), and by over 0.1 eV in 7 of 12, and the other direction's by 0.13 eV on average (6% of the mean value), and by over 0.1 eV in 3 of 11. One ordered boundary or interface at 0 K isn't a real one, which is more disordered and has many routes. ", "lab_check": "This sort missed its lab check, of activation energies along wires' interfaces. Differences between liners or caps were off by 0.39 eV, or 128% of their measured size. Real liners and caps are often amorphous, and ours are crystals.", "clean_interface": {"method": "r²SCAN", "surface_cells_of_wire_and_partner": [6, 15], "angle_between_their_shortest_lattice_vectors_deg": 10.7, "wire_strain_percent": 0, "partner_principal_strains_percent": [1.6, 0.2], "wire_thickness_A": 13.0, "partner_thickness_A": 9.3, "wire_atoms_in_a_full_layer": 18, "wire_atoms_added_at_the_interface": 0, "wires_outer_layers": [{"atoms": 18, "spacing_from_the_partners_first_layer_A": 2.25}], "pairs_across_the_interface": {"Si-Ta": {"shortest_A": 2.52, "within_3.37_A": {"pairs_per_nm2": 28.8, "mean_A": 2.77}}, "Ti-Ta": {"shortest_A": 2.63, "within_3.96_A": {"pairs_per_nm2": 22.9, "mean_A": 3.26}}}, "work_of_separation_J_m2": 3.99, "work_of_adhesion_against_a_perfect_face_J_m2": 3.99, "work_of_parting_one_layer_within_the_wire_J_m2": 2.99, "found_by": "learned potentials' searches over translations and the number of the wire's formula units, with the lowest forms relaxed in r²SCAN. The orientation and termination were chosen, and the interface was kept sharp."}, "in_the_perfect_crystal": [{"defect": "the Si vacancy", "searched": {"PET-MAD": {"starts": 250, "forms": 206, "paths": 24}, "r²SCAN": {"forms": 7, "paths": 1}}, "forms": [{"form": "A", "emptiest_Si_site_before_it_was_emptied": {"neighbours_A": {"Si": [2.52, 2.52, 2.67, 2.79, 2.79, 3.19, 3.19, 3.19, 3.19], "Ti": [2.55, 2.55, 2.74, 2.74, 2.78]}, "next_atom_beyond_those_A": 4.18, "Voronoi_volume_A3": 13.9}, "nearest_atom_to_that_site_now_A": 2.52, "over_the_lowest_form_eV": {"r²SCAN": 0.0}}, {"form": "B", "antisites": ["Ti on Si, 2.8 Å from the empty site"], "element_of_the_empty_site": "Ti", "emptiest_Ti_site_before_it_was_emptied": {"neighbours_A": {"Si": [2.55, 2.55, 2.55, 2.55, 2.74, 2.74, 2.74, 2.74, 2.78, 2.78], "Ti": [3.19, 3.19, 3.19, 3.19]}, "next_atom_beyond_those_A": 4.18, "Voronoi_volume_A3": 14.0}, "nearest_atom_to_that_site_now_A": 2.24, "over_the_lowest_form_eV": {"r²SCAN": 1.74}}, {"form": "C", "antisites": ["Ti on Si, 2.7 Å from the empty site"], "element_of_the_empty_site": "Ti", "emptiest_Ti_site_before_it_was_emptied": {"neighbours_A": {"Si": [2.55, 2.55, 2.55, 2.55, 2.74, 2.74, 2.74, 2.74, 2.78, 2.78], "Ti": [3.19, 3.19, 3.19, 3.19]}, "next_atom_beyond_those_A": 4.18, "Voronoi_volume_A3": 14.0}, "nearest_atom_to_that_site_now_A": 2.36, "over_the_lowest_form_eV": {"r²SCAN": 1.93}}, {"form": "D", "antisites": ["Ti on Si, 4.2 Å from the empty site"], "element_of_the_empty_site": "Ti", "emptiest_Ti_site_before_it_was_emptied": {"neighbours_A": {"Si": [2.55, 2.55, 2.55, 2.55, 2.74, 2.74, 2.74, 2.74, 2.78, 2.78], "Ti": [3.19, 3.19, 3.19, 3.19]}, "next_atom_beyond_those_A": 4.18, "Voronoi_volume_A3": 14.0}, "nearest_atom_to_that_site_now_A": 2.41, "over_the_lowest_form_eV": {"r²SCAN": 2.28}}, {"form": "E", "antisites": ["Si on Ti, 2.7 Å from the empty site"], "atoms_between_sites": ["Ti"], "element_of_the_empty_site": "Si", "emptiest_Si_site_before_it_was_emptied": {"neighbours_A": {"Si": [2.52, 2.52, 2.67, 2.79, 2.79, 3.19, 3.19, 3.19, 3.19], "Ti": [2.55, 2.55, 2.74, 2.74, 2.78]}, "next_atom_beyond_those_A": 4.18, "Voronoi_volume_A3": 13.9}, "nearest_atom_to_that_site_now_A": 1.78, "host_atoms_well_off_their_sites": 1, "over_the_lowest_form_eV": {"r²SCAN": 2.68}}, {"form": "F", "antisites": ["Si on Ti, 5.5 Å from the empty site"], "atoms_between_sites": ["Si", "Si", "Si", "Ti"], "element_of_the_empty_site": "Si", "emptiest_Si_site_before_it_was_emptied": {"neighbours_A": {"Si": [2.52, 2.52, 2.67, 2.79, 2.79, 3.19, 3.19, 3.19, 3.19], "Ti": [2.55, 2.55, 2.74, 2.74, 2.78]}, "next_atom_beyond_those_A": 4.18, "Voronoi_volume_A3": 13.9}, "nearest_atom_to_that_site_now_A": 1.53, "host_atoms_well_off_their_sites": 4, "over_the_lowest_form_eV": {"r²SCAN": 2.68}}], "main_hops": [{"hop": 1, "between_forms": ["A", "A"], "atoms_that_move_A": [["Si", 2.64]], "Si_at_the_top": {"neighbours_A": {"Si": [2.3, 2.41], "Ti": [2.5, 2.52, 2.55, 2.71]}, "next_atom_beyond_those_A": 3.17, "Voronoi_volume_A3": 16.7, "Bader_charge_e": -0.75}, "top_over_its_two_ends_eV": {"r²SCAN": [0.39, 0.39]}, "top_over_the_lowest_form_eV": {"r²SCAN": 0.39}}], "lowest_route_in_any_direction": {"hops_in_a_repeat": 2, "repeat_A": 4.78, "highest_hop": 1, "migration_barrier_eV": {"r²SCAN": 0.39, "PBEsol": 0.48, "RPBE": 0.41}}}], "at_the_interface": [{"defect": "the Si vacancy", "searched": {"PET-MAD": {"starts": 806, "forms": 279, "paths": 352}, "r²SCAN": {"forms": 17, "paths": 8, "further_tops_looked_at": 31}}, "forms": [{"form": "A", "emptiest_Si_site_before_it_was_emptied": {"height_A": -1.55, "neighbours_A": {"Si": [2.34, 2.49, 2.51, 2.54, 2.9, 3.01], "Ti": [2.41, 2.69, 2.69, 2.98], "Ta": [2.52]}, "next_atom_beyond_those_A": 3.85, "Voronoi_volume_A3": 12.9}, "nearest_atom_to_that_site_now_A": 2.14, "over_the_lowest_form_eV": {"r²SCAN": 0.0}}, {"form": "B", "emptiest_Si_site_before_it_was_emptied": {"height_A": -1.58, "neighbours_A": {"Si": [2.33, 2.46, 2.54, 2.54, 2.88, 3.0], "Ti": [2.42, 2.67, 2.71, 2.99], "Ta": [2.53]}, "next_atom_beyond_those_A": 3.87, "Voronoi_volume_A3": 12.9}, "nearest_atom_to_that_site_now_A": 2.12, "over_the_lowest_form_eV": {"r²SCAN": 0.16}}, {"form": "C", "antisites": ["Ti on Si, 4.6 Å from the empty site"], "atoms_between_sites": ["Si"], "element_of_the_empty_site": "Si", "emptiest_Si_site_before_it_was_emptied": {"height_A": -1.55, "neighbours_A": {"Si": [2.34, 2.49, 2.51, 2.54, 2.9, 3.01], "Ti": [2.41, 2.69, 2.69, 2.98], "Ta": [2.52]}, "next_atom_beyond_those_A": 3.85, "Voronoi_volume_A3": 12.9}, "nearest_atom_to_that_site_now_A": 1.89, "host_atoms_well_off_their_sites": 1, "over_the_lowest_form_eV": {"r²SCAN": 0.17}}, {"form": "D", "antisites": ["Si on Ti, 3.0 Å from the empty site", "Ti on Si, 4.6 Å from the empty site"], "element_of_the_empty_site": "Si", "emptiest_Si_site_before_it_was_emptied": {"height_A": -1.55, "neighbours_A": {"Si": [2.34, 2.49, 2.51, 2.54, 2.9, 3.01], "Ti": [2.41, 2.69, 2.69, 2.98], "Ta": [2.52]}, "next_atom_beyond_those_A": 3.85, "Voronoi_volume_A3": 12.9}, "nearest_atom_to_that_site_now_A": 2.0, "over_the_lowest_form_eV": {"r²SCAN": 0.29}}, {"form": "E", "antisites": ["Si on Ti, 3.1 Å from the empty site"], "atoms_between_sites": ["Si", "Ti"], "element_of_the_empty_site": "Si", "emptiest_Si_site_before_it_was_emptied": {"height_A": -3.12, "neighbours_A": {"Si": [2.51, 2.59, 2.59, 2.7, 2.92, 3.1], "Ti": [2.69, 2.7, 2.73, 2.81, 3.15]}, "next_atom_beyond_those_A": 3.3, "Voronoi_volume_A3": 15.1}, "nearest_atom_to_that_site_now_A": 1.61, "host_atoms_well_off_their_sites": 1, "over_the_lowest_form_eV": {"r²SCAN": 0.42}}, {"form": "F", "emptiest_Si_site_before_it_was_emptied": {"height_A": -3.55, "neighbours_A": {"Si": [2.42, 2.59, 2.63, 2.83, 2.89, 3.16], "Ti": [2.45, 2.45, 2.67, 2.79, 2.84]}, "next_atom_beyond_those_A": 3.48, "Voronoi_volume_A3": 14.1}, "nearest_atom_to_that_site_now_A": 1.48, "host_atoms_well_off_their_sites": 1, "over_the_lowest_form_eV": {"r²SCAN": 0.43}}, {"form": "G", "antisites": ["Ti on Si, 2.5 Å from the empty site"], "atoms_between_sites": ["Si", "Si"], "element_of_the_empty_site": "Ti", "emptiest_Ti_site_before_it_was_emptied": {"height_A": -1.19, "neighbours_A": {"Si": [2.53, 2.54, 2.56, 2.7, 2.7, 2.79, 2.98, 2.99], "Ta": [2.63], "Ti": [3.01]}, "next_atom_beyond_those_A": 3.21, "Voronoi_volume_A3": 15.3}, "nearest_atom_to_that_site_now_A": 1.85, "host_atoms_well_off_their_sites": 2, "over_the_lowest_form_eV": {"r²SCAN": 0.6}}, {"form": "H", "antisites": ["Ti on Si, 4.2 Å from the empty site"], "atoms_between_sites": ["Si", "Si"], "element_of_the_empty_site": "Si", "emptiest_Si_site_before_it_was_emptied": {"height_A": -1.55, "neighbours_A": {"Si": [2.34, 2.49, 2.51, 2.54, 2.9, 3.01], "Ti": [2.41, 2.69, 2.69, 2.98], "Ta": [2.52]}, "next_atom_beyond_those_A": 3.85, "Voronoi_volume_A3": 12.9}, "nearest_atom_to_that_site_now_A": 1.75, "host_atoms_well_off_their_sites": 2, "over_the_lowest_form_eV": {"r²SCAN": 0.65}}, {"form": "I", "emptiest_Si_site_before_it_was_emptied": {"height_A": -3.35, "neighbours_A": {"Si": [2.48, 2.49, 2.7, 2.75, 2.94], "Ti": [2.55, 2.57, 2.66, 2.68, 2.75]}, "next_atom_beyond_those_A": 3.12, "Voronoi_volume_A3": 14.1}, "nearest_atom_to_that_site_now_A": 2.43, "over_the_lowest_form_eV": {"r²SCAN": 1.36}}, {"form": "J", "emptiest_Si_site_before_it_was_emptied": {"height_A": -3.25, "neighbours_A": {"Ti": [2.54, 2.59, 2.67, 2.72, 2.76], "Si": [2.55, 2.61, 2.73, 2.86, 2.92]}, "next_atom_beyond_those_A": 3.19, "Voronoi_volume_A3": 14.5}, "nearest_atom_to_that_site_now_A": 2.46, "over_the_lowest_form_eV": {"r²SCAN": 1.46}}, {"form": "K", "emptiest_Si_site_before_it_was_emptied": {"height_A": -3.25, "neighbours_A": {"Ti": [2.54, 2.59, 2.67, 2.72, 2.76], "Si": [2.55, 2.61, 2.73, 2.86, 2.92]}, "next_atom_beyond_those_A": 3.19, "Voronoi_volume_A3": 14.5}, "nearest_atom_to_that_site_now_A": 1.63, "host_atoms_well_off_their_sites": 1, "over_the_lowest_form_eV": {"r²SCAN": 1.57}}], "main_hops": [{"hop": 1, "between_forms": ["F", "I"], "atoms_that_move_A": [["Si", 2.74], ["Si", 1.53]], "Si_at_the_top": {"height_A": -3.26, "neighbours_A": {"Si": [2.45, 2.55, 2.87, 2.94], "Ti": [2.51, 2.55, 2.72]}, "next_atom_beyond_those_A": 3.13, "Voronoi_volume_A3": 17.3, "Bader_charge_e": -0.56}, "top_over_its_two_ends_eV": {"r²SCAN": [1.16, 0.22]}, "top_over_the_lowest_form_eV": {"r²SCAN": 1.58}}, {"hop": 2, "between_forms": ["J", "K"], "atoms_that_move_A": [["Si", 1.3]], "Si_at_the_top": {"height_A": -3.58, "neighbours_A": {"Si": [2.35, 2.55], "Ti": [2.52, 2.54, 2.6, 2.61]}, "next_atom_beyond_those_A": 3.09, "Voronoi_volume_A3": 16.4, "Bader_charge_e": -0.72}, "top_over_its_two_ends_eV": {"r²SCAN": [0.15, 0.04]}, "top_over_the_lowest_form_eV": {"r²SCAN": 1.61}}, {"hop": 3, "between_forms": ["K", "I"], "atoms_that_move_A": [["Si", 2.59], ["Si", 2.55], ["Si", 1.36]], "Si_at_the_top": {"height_A": -3.61, "neighbours_A": {"Si": [2.31, 2.56], "Ti": [2.51, 2.51, 2.61, 2.63]}, "next_atom_beyond_those_A": 3.0, "Voronoi_volume_A3": 16.7, "Bader_charge_e": -0.76}, "top_over_its_two_ends_eV": {"r²SCAN": [0.17, 0.38]}, "top_over_the_lowest_form_eV": {"r²SCAN": 1.74}}, {"hop": 4, "between_forms": ["J", "F"], "atoms_that_move_A": [["Si", 2.85], ["Si", 1.45]], "Si_at_the_top": {"height_A": -2.64, "neighbours_A": {"Si": [2.39, 2.57, 2.87], "Ti": [2.54, 2.57, 2.68, 3.06]}, "next_atom_beyond_those_A": 3.23, "Voronoi_volume_A3": 17.6, "Bader_charge_e": -0.62}, "top_over_its_two_ends_eV": {"r²SCAN": [0.32, 1.36]}, "top_over_the_lowest_form_eV": {"r²SCAN": 1.78}}], "lowest_route_along_[110]": {"hops_in_a_repeat": 4, "repeat_A": {"[110]": 7.12, "the normal to [110]": 4.13}, "highest_hop": 4, "migration_barrier_eV": {"r²SCAN": 1.78, "PBEsol": 1.92, "RPBE": 1.65}}, "lowest_route_along_the_normal_to_[110]": {"hops_in_a_repeat": 4, "repeat_A": {"[110]": 7.12, "the normal to [110]": 4.13}, "highest_hop": 4, "migration_barrier_eV": {"r²SCAN": 1.78, "PBEsol": 1.92, "RPBE": 1.65}}}], "result": {"in the perfect crystal": {"migration_barrier_eV": {"r²SCAN": 0.39, "PBEsol": 0.48, "RPBE": 0.41}}, "along [110]": {"migration_barrier_eV": {"r²SCAN": 1.78, "PBEsol": 1.92, "RPBE": 1.65}}, "along the normal to [110]": {"migration_barrier_eV": {"r²SCAN": 1.78, "PBEsol": 1.92, "RPBE": 1.65}}, "segregation_energy_eV_negative_if_bound": {"r²SCAN": -2.0, "PBEsol": -2.07, "RPBE": -1.82}, "easiest_top_over_the_lowest_state_in_the_perfect_crystal_eV": {"r²SCAN": -0.22, "PBEsol": -0.15, "RPBE": -0.16}, "easiest_direction_less_the_perfect_crystal_eV": {"r²SCAN": 1.39, "PBEsol": 1.44, "RPBE": 1.24}, "agreement": "The methods agree on the sign. In r²SCAN, PBEsol and RPBE the migration barrier is higher along the interface. They span 0.20 eV, or 14% of the largest.", "with_the_segregation_energy_counted": {"about": "That difference plus the segregation energy is the change in the activation energy of the flux that this defect carries, while it's dilute and in equilibrium with the perfect crystal. A strongly bound one soon fills its sites, and then gains less. Another defect may carry more.", "easiest_direction_less_the_perfect_crystal_eV": {"r²SCAN": -0.61, "PBEsol": -0.63, "RPBE": -0.57}, "agreement": "The methods agree on the sign. In r²SCAN, PBEsol and RPBE that flux has a lower activation energy along the interface. They span 0.06 eV, or 10% of the largest."}, "log10_rates": {"about": "The common logarithm of (kT/h) exp(−E/kT), per second, with that migration barrier as E. The prefactor is assumed, and entropies and correlation are left out, so it may be off by a few powers of ten. It's for a defect that is already there.", "at_100_C": {"easiest direction": {"r²SCAN": -11.2, "PBEsol": -13.0, "RPBE": -9.4, "spread": 3.6}, "perfect crystal": {"r²SCAN": 7.6, "PBEsol": 6.4, "RPBE": 7.4, "spread": 1.2}}, "at_400_C": {"easiest direction": {"r²SCAN": -0.2, "PBEsol": -1.2, "RPBE": 0.8, "spread": 2.0}, "perfect crystal": {"r²SCAN": 10.2, "PBEsol": 9.6, "RPBE": 10.1, "spread": 0.6}}}}, "structures": {"of": "the Si vacancy, at the interface, relaxed in r²SCAN", "cell_A": [[7.1153, 4.1324, 0.0], [-7.2, 12.3972, 0.0], [-0.6965, -0.1469, 22.2986]], "interface_at_z_A": 11.15, "symbols": "Ti Ti Ti Ti Ti Ti Ta Ta Ta Ta Ta Ta Ta Ta Ta Ta Ta Ta Ta Ta Ta Si Si Si Si Si Si Si Si Si Si Si Si Ti Ti Ti Ti Ti Ti Ti Ti Ti Ti Ti Ti Ti Ti Ti Ti Ti Ti Ti Ti Ti Ti Ti Ti Ti Ti Ti Ti Ti Ti Ta Ta Ta Ta Ta Ta Ta Ta Ta Ta Ta Ta Ta Ta Ta Ta Ta Ta Ta Ta Ta Ta Ta Ta Ta Ta Ta Ta Ta Ta Ta Ta Ta Ta Ta Ta Ta Ta Ta Ta Ta Ta Ta Ta Ta Si Si Si Si Si Si Si Si Si Si Si Si Si Si Si Si Si Si Si Si Si Si Si Si Si Si Si Si Si Si Si Si Si Si Si Si Si Si Si Si Si Si Si Si Si Si Si Si Si Si Si Si Si Si Si Si Si Si Si", "lowest_form_A": [[-0.28, 0.28, 21.6], [-2.76, 4.61, 21.6], [-5.12, 8.64, 21.68], [2.04, 4.51, 21.45], [-0.44, 8.49, 21.57], [-2.7, 12.93, 21.56], [0.56, 1.54, 19.22], [-5.24, 11.35, 19.42], [-3.63, 8.83, 19.3], [-2.12, 6.43, 19.22], [-0.77, 4.05, 19.29], [4.84, 4.96, 19.28], [-1.02, 14.98, 19.21], [0.49, 12.58, 19.29], [2.1, 10.06, 19.42], [3.51, 7.47, 19.22], [-3.79, 14.38, 19.24], [-2.35, 11.87, 19.16], [-0.79, 9.54, 19.17], [0.66, 7.02, 19.24], [2.04, 4.51, 18.84], [-0.08, 14.17, 21.45], [-5.1, 11.43, 21.92], [4.36, 6.06, 21.52], [-0.28, 2.97, 21.53], [1.97, 9.99, 21.92], [-3.04, 7.26, 21.47], [2.06, 1.67, 21.46], [4.44, 3.23, 21.32], [-0.37, 5.79, 21.33], [2.01, 7.35, 21.45], [-2.85, 10.27, 21.32], [-0.29, 11.15, 21.32], [-0.88, 15.0, 1.32], [3.88, 6.74, 1.39], [1.43, 10.87, 1.53], [1.57, 2.56, 1.4], [-0.86, 6.7, 1.34], [-3.16, 10.83, 1.54], [-5.6, 10.84, 3.62], [-0.84, 2.58, 3.56], [-3.23, 6.71, 3.63], [3.93, 2.6, 3.51], [1.51, 6.69, 3.48], [-0.86, 10.86, 3.55], [0.32, 12.93, 5.7], [5.08, 4.65, 5.62], [2.7, 8.77, 5.71], [-4.46, 12.88, 5.73], [0.33, 4.58, 5.62], [-2.02, 8.76, 5.8], [-4.35, 8.8, 7.94], [0.36, 0.49, 7.89], [-2.14, 4.62, 8.01], [-2.02, 12.96, 7.88], [2.54, 4.65, 7.76], [0.38, 8.82, 7.79], [1.73, 10.94, 9.96], [-0.94, 15.02, 9.86], [3.8, 6.49, 9.94], [-2.86, 11.21, 10.01], [1.4, 2.2, 9.96], [0.35, 6.93, 9.84], [-1.63, 13.43, 12.21], [-0.14, 11.03, 12.23], [1.28, 8.58, 12.17], [2.66, 6.11, 12.41], [4.14, 3.57, 12.06], [-4.45, 12.93, 12.25], [-3.03, 10.37, 12.49], [-1.49, 8.01, 12.29], [-0.19, 5.54, 12.26], [1.29, 3.09, 12.44], [-5.89, 9.81, 12.01], [-4.33, 7.33, 12.43], [-3.01, 4.83, 12.11], [-1.52, 2.42, 12.26], [-7.24, 12.36, 12.22], [-0.91, 14.97, 14.54], [0.56, 12.53, 14.56], [1.97, 10.03, 14.64], [3.48, 7.6, 14.58], [4.87, 5.05, 14.54], [-3.74, 14.42, 14.54], [-2.3, 11.99, 14.62], [-0.84, 9.5, 14.62], [0.59, 7.04, 14.58], [2.04, 4.52, 14.6], [-5.19, 11.36, 14.56], [-3.72, 8.92, 14.66], [-2.25, 6.43, 14.61], [-0.83, 3.98, 14.58], [0.59, 1.42, 14.61], [-7.31, 12.34, 16.88], [-5.86, 9.89, 16.95], [-4.41, 7.4, 16.97], [-2.94, 4.93, 16.9], [-1.52, 2.43, 16.9], [4.18, 3.52, 16.85], [-1.62, 13.47, 16.86], [-0.13, 11.02, 16.91], [1.32, 8.57, 16.92], [2.78, 6.09, 16.84], [-4.48, 12.85, 16.91], [-3.03, 10.43, 16.92], [-1.53, 7.96, 16.9], [-0.12, 5.5, 16.88], [1.29, 2.93, 16.85], [1.46, 13.59, 1.48], [-5.64, 12.25, 1.53], [6.23, 5.35, 1.38], [-0.78, 3.95, 1.38], [3.9, 9.46, 1.52], [-3.21, 8.12, 1.5], [-3.27, 13.59, 1.38], [3.98, 3.98, 1.3], [1.48, 5.31, 1.29], [1.53, 8.11, 1.37], [-0.93, 9.44, 1.37], [-0.8, 12.27, 1.36], [1.55, 12.26, 3.62], [-3.25, 9.44, 3.67], [6.35, 3.97, 3.52], [1.52, 1.21, 3.6], [3.93, 8.09, 3.59], [-0.9, 5.32, 3.53], [-3.21, 12.27, 3.6], [-0.9, 13.6, 3.51], [1.58, 3.98, 3.49], [3.87, 5.3, 3.48], [-0.84, 8.12, 3.53], [1.48, 9.42, 3.58], [-4.44, 7.43, 5.74], [-4.37, 10.18, 5.78], [-6.87, 11.52, 5.72], [0.37, 1.88, 5.72], [-2.1, 3.24, 5.72], [-1.99, 6.01, 5.79], [-2.08, 11.51, 5.73], [-2.06, 14.26, 5.63], [2.67, 3.22, 5.65], [2.73, 6.02, 5.6], [0.31, 7.41, 5.6], [0.38, 10.2, 5.68], [2.74, 10.21, 7.78], [-1.89, 7.32, 8.02], [0.38, 14.3, 7.83], [-4.4, 11.52, 7.94], [5.06, 6.0, 7.8], [0.19, 3.23, 7.91], [-1.9, 10.22, 7.9], [0.35, 11.55, 7.87], [2.75, 1.9, 7.83], [5.14, 3.22, 7.65], [0.26, 6.0, 7.59], [2.56, 7.26, 7.79], [-2.33, 6.57, 10.34], [-3.64, 8.8, 10.46], [-5.54, 11.85, 10.12], [6.0, 5.22, 10.07], [-0.84, 3.94, 10.23], [-0.57, 9.46, 10.18], [-0.28, 12.54, 10.03], [-3.29, 13.83, 10.12], [3.94, 3.87, 9.56], [1.78, 4.73, 10.42], [2.51, 8.6, 9.79]], "top_of_the_easiest_route_A": [[-0.28, 0.28, 21.6], [-2.76, 4.61, 21.6], [-5.12, 8.64, 21.68], [2.04, 4.51, 21.45], [-0.44, 8.49, 21.57], [-2.7, 12.93, 21.56], [0.56, 1.54, 19.22], [-5.24, 11.35, 19.42], [-3.63, 8.83, 19.3], [-2.12, 6.43, 19.22], [-0.77, 4.05, 19.29], [4.84, 4.96, 19.28], [-1.02, 14.98, 19.21], [0.49, 12.58, 19.29], [2.1, 10.06, 19.42], [3.51, 7.47, 19.22], [-3.79, 14.38, 19.24], [-2.35, 11.87, 19.16], [-0.79, 9.54, 19.17], [0.66, 7.02, 19.24], [2.04, 4.51, 18.84], [-0.08, 14.17, 21.45], [-5.1, 11.43, 21.92], [4.36, 6.06, 21.52], [-0.28, 2.97, 21.53], [1.97, 9.99, 21.92], [-3.04, 7.26, 21.47], [2.06, 1.67, 21.46], [4.44, 3.23, 21.32], [-0.37, 5.79, 21.33], [2.01, 7.35, 21.45], [-2.85, 10.27, 21.32], [-0.29, 11.15, 21.32], [-0.87, 15.02, 1.31], [3.89, 6.75, 1.39], [1.42, 10.88, 1.52], [1.57, 2.58, 1.4], [-0.86, 6.71, 1.35], [-3.16, 10.84, 1.53], [-5.59, 10.86, 3.6], [-0.85, 2.59, 3.55], [-3.23, 6.72, 3.62], [3.92, 2.62, 3.51], [1.51, 6.71, 3.5], [-0.85, 10.88, 3.52], [0.3, 12.94, 5.65], [5.09, 4.67, 5.62], [2.7, 8.78, 5.72], [-4.46, 12.92, 5.7], [0.33, 4.63, 5.68], [-2.02, 8.79, 5.85], [-4.32, 8.78, 7.81], [0.38, 0.51, 7.88], [-2.14, 4.57, 8.01], [-2.05, 12.96, 7.84], [2.52, 4.67, 7.8], [0.55, 8.89, 7.8], [1.58, 11.03, 9.9], [-0.9, 14.96, 9.86], [3.83, 6.51, 9.96], [-2.98, 11.0, 9.9], [1.44, 2.26, 9.96], [0.72, 7.0, 9.85], [-1.62, 13.43, 12.28], [-0.18, 10.98, 12.28], [1.34, 8.58, 12.14], [2.73, 6.1, 12.46], [4.17, 3.55, 12.07], [-4.42, 12.88, 12.27], [-3.01, 10.29, 12.44], [-1.47, 7.87, 12.2], [-0.1, 5.49, 12.24], [1.34, 3.06, 12.47], [-5.84, 9.84, 12.12], [-4.38, 7.28, 12.43], [-2.91, 4.83, 12.14], [-1.48, 2.39, 12.3], [-7.24, 12.34, 12.27], [-0.89, 14.95, 14.59], [0.56, 12.48, 14.6], [1.98, 9.99, 14.63], [3.51, 7.6, 14.6], [4.89, 5.04, 14.56], [-3.72, 14.4, 14.56], [-2.3, 11.94, 14.63], [-0.84, 9.45, 14.6], [0.62, 7.03, 14.56], [2.07, 4.5, 14.62], [-5.16, 11.34, 14.6], [-3.72, 8.88, 14.65], [-2.22, 6.41, 14.56], [-0.8, 3.96, 14.6], [0.61, 1.41, 14.64], [-7.31, 12.33, 16.89], [-5.86, 9.86, 16.96], [-4.4, 7.39, 16.96], [-2.92, 4.94, 16.9], [-1.51, 2.43, 16.92], [4.19, 3.51, 16.87], [-1.61, 13.45, 16.88], [-0.13, 11.0, 16.91], [1.33, 8.56, 16.91], [2.8, 6.08, 16.85], [-4.47, 12.84, 16.92], [-3.02, 10.4, 16.91], [-1.52, 7.94, 16.89], [-0.1, 5.5, 16.88], [1.3, 2.92, 16.86], [1.47, 13.6, 1.47], [-5.63, 12.27, 1.52], [6.24, 5.37, 1.37], [-0.78, 3.97, 1.39], [3.9, 9.46, 1.52], [-3.21, 8.12, 1.49], [-3.27, 13.6, 1.38], [3.98, 4.0, 1.3], [1.48, 5.32, 1.3], [1.53, 8.11, 1.38], [-0.93, 9.44, 1.37], [-0.8, 12.28, 1.35], [1.56, 12.27, 3.6], [-3.24, 9.44, 3.65], [6.33, 3.99, 3.49], [1.52, 1.23, 3.59], [3.93, 8.1, 3.59], [-0.92, 5.33, 3.57], [-3.2, 12.28, 3.59], [-0.9, 13.63, 3.48], [1.56, 4.0, 3.51], [3.85, 5.32, 3.49], [-0.84, 8.13, 3.55], [1.48, 9.43, 3.58], [-4.44, 7.42, 5.7], [-4.34, 10.2, 5.74], [-6.87, 11.59, 5.64], [0.38, 1.92, 5.72], [-2.08, 3.26, 5.72], [-2.02, 6.02, 5.79], [-2.08, 11.52, 5.69], [-2.06, 14.27, 5.6], [2.68, 3.26, 5.66], [2.73, 6.03, 5.63], [0.32, 7.45, 5.64], [0.31, 10.22, 5.69], [2.9, 10.29, 7.8], [-1.86, 8.52, 8.51], [0.32, 14.36, 7.68], [-4.38, 11.51, 7.86], [5.07, 5.99, 7.81], [0.2, 3.24, 7.91], [0.32, 11.59, 7.78], [2.76, 1.91, 7.84], [5.16, 3.23, 7.64], [0.16, 6.16, 7.63], [2.62, 7.28, 7.82], [-1.75, 6.16, 10.14], [-3.59, 8.57, 10.41], [-5.72, 9.53, 9.62], [-5.57, 11.98, 10.13], [6.05, 5.18, 10.09], [-0.87, 3.82, 10.23], [-0.5, 9.45, 10.24], [-0.67, 12.32, 10.03], [-3.25, 13.72, 10.12], [3.96, 3.81, 9.56], [1.88, 4.73, 10.46], [2.76, 8.78, 9.78]]}, "run_times": ["search for forms and paths on the learned potential PET-MAD (167 atoms): 9,150 s on 16 vCPUs (AMD EPYC).", "r²SCAN relaxations of forms, paths and saddles in the DFT code, 44 runs (95 to 167 atoms): 170 to 3,266 s each on 8 vCPUs (AMD EPYC, Intel Xeon).", "search for forms and paths on the learned potential PET-MAD, 15 runs (95 to 167 atoms): 3 to 901 s each on 8 vCPUs (AMD EPYC, Intel Xeon).", "r²SCAN single point, with a search for lower electronic states, in the DFT code, 16 runs (167 to 168 atoms): 41 to 48 s each on one H200.", "PBEsol stresses of the perfect crystal, for its lattice, in the DFT code (6 atoms): 76 s on 16 vCPUs (AMD EPYC).", "PBEsol single point, with a search for lower electronic states, in the DFT code, 4 runs (167 to 168 atoms): 20 to 22 s each on one H200.", "RPBE stresses of the perfect crystal, for its lattice, in the DFT code (6 atoms): 59 s on 16 vCPUs (AMD EPYC).", "RPBE single point, with a search for lower electronic states, in the DFT code, 4 runs (167 to 168 atoms): 20 to 23 s each on one H200.", "r²SCAN single point, with a search for lower electronic states, in the DFT code, 8 runs (95 to 96 atoms): 278 to 450 s each on 8 vCPUs (AMD EPYC, Intel Xeon).", "PBEsol single point, with a search for lower electronic states, in the DFT code, 3 runs (95 to 96 atoms): 115 to 183 s each on 8 vCPUs (AMD EPYC).", "RPBE single point, with a search for lower electronic states, in the DFT code, 3 runs (95 to 96 atoms): 99 to 159 s each on 8 vCPUs (AMD EPYC)."]}